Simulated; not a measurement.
{"formula": "CsLaTiS4", "space_group": "P2_12_12_1", "property": "orbital make-up of the electronic states", "method": {"name": "r²SCAN+rVV10, with Löwdin's projections of the states", "program": "our DFT code", "known_error": "In our tests on 61 crystals, our DFT code and VASP agreed within 0.05 eV on a centre and 1 point on a share nine times in ten, but another choice of orbitals often changes a share by 10 to 60% of itself, and typically moves a centre by 0.1 eV, or by 0.3 for an early metal's d and 0.7 for a metal's p."}, "notes": ["Our DFT code projects the states on free atoms' orbitals, made orthogonal by Löwdin's method, and our own script averages over energy, so counts and shares are approximate.", "A shell's centre is the mean energy of the middle 80% of its filled states, over all its element's atoms, and its marks are the means around their 10% and 90% points. Its count includes its share of the bonds, so a formally empty shell has one too.", "Energies are from the valence-band top, and states are counted down to −12 eV, or −17 for Cs 5p, La 5d, Ti 3d and S 3p. A shell may have gaps between its marks, so its centre is a mean and needn't be a level. Weight in a distant band can pull a mark far out, and the centre too.", "The shares of the highest filled and the lowest empty state are means over any states that are degenerate with them. Those within 0.3 eV can differ, since a flatter band nearby can outweigh that state.", "The rest of the states lies in shells that aren't named, such as most elements' outer s, or in no orbital, as between the atoms. Most metals' empty p shells aren't projected on, so their neighbours' counts and shares take in part of that weight.", "The empty d shell of Cs isn't projected on, so the other atoms' shares take in part of that weight.", "The d shell of La is wide enough to take in part of the neighbours' states, so its weight in the filled states can be too high.", "The f shell of La is empty in the free atom, so its count is mixed in from other states, and its weight in the filled states depends much on the projection.", "r²SCAN puts the empty f levels of La too low, so their share of the lowest empty states can be too high.", "These states are calculated without spin–orbit coupling, which would split Cs 5p.", "The remaining notes are on the crystal's structure and ground state.", "The gap in r²SCAN+rVV10 is typically 20 to 30% too narrow, by our tests."], "values": {"filled_shells": {"Cs 5p": {"electrons_per_atom": 6.0, "centre_eV": -7.13, "lower_mark_eV": -7.2, "upper_mark_eV": -7.0}, "La 5d": {"electrons_per_atom": 1.7, "centre_eV": null, "lower_mark_eV": null, "upper_mark_eV": -0.7}, "La 4f": {"electrons_per_atom": 0.2, "centre_eV": -1.05, "lower_mark_eV": -4.6, "upper_mark_eV": -0.2}, "Ti 3d": {"electrons_per_atom": 2.7, "centre_eV": null, "lower_mark_eV": null, "upper_mark_eV": -0.9}, "S 3p": {"electrons_per_atom": 4.7, "centre_eV": -1.43, "lower_mark_eV": -2.5, "upper_mark_eV": -0.4}}, "shares_within_0.3_eV_of_the_valence_band_top_percent": {"S 3p": 91, "La 5d": 2, "La 4f": 2, "Ti 3d": 2, "the rest": 3}, "shares_within_0.3_eV_of_the_conduction_band_bottom_percent": {"Ti 3d": 56, "La 5d": 15, "S 3p": 14, "La 4f": 8, "the rest": 7}, "shares_of_the_highest_filled_state_percent": {"S 3p": 92, "La 4f": 3, "La 5d": 2, "Ti 3d": 1, "the rest": 2}, "shares_of_the_lowest_empty_state_percent": {"Ti 3d": 63, "La 5d": 13, "S 3p": 12, "La 4f": 5, "the rest": 7}}, "structure": {"cell": {"a": 6.788, "b": 6.858, "c": 17.837}, "sites": [["Cs", "4a", 0.0184, 0.01, 0.0327], ["La", "4a", 0.2046, 0.0177, 0.7735], ["Ti", "4a", 0.2069, 0.5147, 0.1621], ["S", "4a", 0.0609, 0.0127, 0.4109], ["S", "4a", 0.0718, 0.2467, 0.6425], ["S", "4a", 0.0988, 0.7533, 0.6512], ["S", "4a", 0.1076, 0.5695, 0.2799]], "relaxed_in": "r²SCAN+rVV10", "starting_structure": "a guess, made by putting other elements into another crystal's structure, and relaxing or resizing it with learned potentials"}, "ground_state": {"method": "r²SCAN+rVV10", "program": "our DFT code", "energy_above_hull_meV_per_atom": 4, "magnetic_order": "none"}, "notes_on_the_results": {"notes": ["Part of La 5d lies far down, among the s bands, which pull its lower mark down to −11.1 eV, and can pull its centre too, which comes out at −2.83 eV, so neither is given as a value.", "Part of Ti 3d lies far down, among the s bands, which pull its lower mark down to −6.1 eV, and can pull its centre too, which comes out at −1.69 eV, so neither is given as a value.", "The highest energy at which Cs 5p holds most of the states is −6.96 eV, and the next band begins 3.95 eV above that."]}, "run_times": {"this_property": ["Our DFT code, r²SCAN+rVV10 single point with density of states (28 atoms, 48 k-points, 256-point k-mesh for the density of states): 6.1 min on 16 vCPUs (Intel Xeon)."]}}